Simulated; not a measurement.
{"property": "cleavage with guests", "host": "RuAl", "host_structure": "B2", "plane": "(1 1 0)", "guest": "Zr on Al sites", "coverage": "1.99 per nm², which is 1 in 4 of the plane's own cells", "series": ["The cleavage of B2 RuAl on (1 1 0), with guests on Al sites, 1 in 4 cells", "The cleavage of B2 RuAl on (1 1 0), with Zr on Al sites"], "definition": "The guests lie in an ordered sheet at the cut. The work of separation is the energy to part the crystal at a cut, per unit area, and so is the sum of the two new faces' energies. The rigid one moves the two sides apart with no atom relaxed, and the traction is its slope with the opening. The relaxed work's change for each guest is the guest's energy on the new face less that in the crystal, which is the segregation energy in Rice and Wang's theory of embrittlement. A negative one weakens the crystal. The number of guests is fixed, as in a fast fracture, and every cell is neutral. The relaxed work takes them from their lowest form in the crystal to their lowest on a face, and the rigid one parts the crystal as it has relaxed around them. The rigid values are those of one cut. The cut one layer further along, or one that leaves the guests on the other half, can be weaker. Other defects of the same atoms in the crystal, such as an interstitial guest beside a vacancy, weren't searched, and may be lower. The z axis is the plane's normal, so a slab's upper face is (1 1 0).", "method": "r²SCAN in VASP 6.6.1 (a patched build), on 56 sites that are 14.8 Å thick, in a cell of 7.30 × 7.30 Å at 71°, with about 12.5 Å of vacuum once they're apart. The learned potential PET-MAD ranked the plane's cuts, of which r²SCAN's lowest was taken, and searched the clean faces for a reconstruction in this cell. It then relaxed the guest from the faces' outermost Al sites, and from each sort of Al site in the crystal, in 22 relaxations. r²SCAN relaxed the lowest forms, and every value and structure here is DFT's. In the crystal the plane's lattice and the cell's lean were held, and its height relaxed on the coarser mesh, so the traction at no opening isn't quite zero. Moments were tried with the guest in the crystal. In the guest's relaxations, the host's own atoms were given moments only on a face whose clean form has some. Proposed forms in which a layer peels off were left out, since in a metastable crystal they begin another phase. So were clean faces on which the search's heat or hard shakes had put an atom on another element's site, or sunk one metal below another, which takes diffusion. The slab's middle, with 8 of its atoms, was held as in the crystal. The rest was relaxed on 12 k-points, and the energy is on 32 k-points, with Methfessel–Paxton smearing of 0.2 eV and, where its faces differ, a dipole correction. A relaxation had that only if the slab has a gap and its two vacuum levels differ by over 1 eV. The closed cell has the same points in the plane, and its cut was opened by lengthening its third vector, with fewer points along that as it opens, which can move the curve's tail by up to 3% of the work. All values are from plane waves to 600 eV and the PAW datasets Ru_sv_GW, Al and Zr_sv_GW. Stresses were corrected for the basis's Pulay stress. Moments, parallel on each face, were tried on any d elements among the atoms that lose bonds. A magnetic state is given if it's over 4 meV lower, so where moments are just setting in, a traction can be too high by a few per cent of the peak. PBEsol, RPBE and r²SCAN+rVV10 repeated the key energies, and the traction at r²SCAN's peak, as single points on its structures, strained to their own lattices, but for r²SCAN+rVV10, which is on r²SCAN's. The other functionals had the starting moments of r²SCAN's magnetic states, and tried no others. Bader's charges are from critic2. Neighbours are listed out to 3.15 Å, or to 1.22 times the nearest one's distance if that is more, and gaps are those on the k-mesh. There is no spin–orbit coupling, zero-point motion or temperature.", "known_errors": "Values of this sort haven't been checked against measurements. In a few tests, a finer k-mesh, a thicker slab or single points in a second code, our DFT code, moved a guest's change in the relaxed work by about 0.01 eV, or under 1% of its cell's work. A harder search of 9 random cases moved none by over 0.01 eV. Those forms are included, but a face, or a guest on a site, may have a lower one too. The changes in the rigid work and the traction depend far more on the guest's form, and on how it lies to the cut: with N in AlN, two equally low forms give the first as 0.0 and −1.0 eV. ", "doubts": ["Some of these results are doubtful; see the notes after them."], "change_in_the_relaxed_work_eV_per_guest": {"r2SCAN": -0.43, "PBEsol": -0.4, "RPBE": -0.33, "r2SCAN+rVV10": -0.41}, "agreement_on_that_change": "The methods agree on the sign. They span 0.1 eV, or 25% of their mean size.", "change_in_the_relaxed_work_percent": {"r2SCAN": -2.8, "PBEsol": -2.5, "RPBE": -2.5, "r2SCAN+rVV10": -2.4}, "change_in_the_rigid_work_eV_per_guest": {"r2SCAN": -0.24, "PBEsol": -0.21, "RPBE": -0.17, "r2SCAN+rVV10": -0.21}, "change_in_the_peak_traction_percent": {"r2SCAN": -3.1, "PBEsol": -1.6, "RPBE": -1.8, "r2SCAN+rVV10": -2.8}, "agreement_on_the_traction's_change": "The methods agree on the sign. They span 1.5 percentage points, or 65% of their mean size.", "relaxed_work_of_separation_J_per_m2": {"with_guests": {"r2SCAN": 4.73, "PBEsol": 4.94, "RPBE": 4.02, "r2SCAN+rVV10": 5.3}, "clean": {"r2SCAN": 4.87, "PBEsol": 5.06, "RPBE": 4.12, "r2SCAN+rVV10": 5.44}}, "peak_traction_GPa": {"with_guests": {"r2SCAN": 34.3, "PBEsol": 34.3, "RPBE": 29.5, "r2SCAN+rVV10": 35.6}, "clean": {"r2SCAN": 35.3, "PBEsol": 34.9, "RPBE": 30.1, "r2SCAN+rVV10": 36.6}}, "cut": {"bonds_broken_in_the_cell": "16 Ru–Al of 2.58 Å, 8 Ru–Ru of 2.98 Å, 8 Al–Al of 2.98 Å", "outermost_atoms": "4 Ru + 4 Al on both faces", "gap_between_its_atomic_planes_ang": 2.11}, "perfect_crystal_r2SCAN": {"space_group": "Pm-3m (221)", "conventional_cell_to_which_the_indices_refer": {"a_ang": 2.981}, "atoms": [{"element": "Ru", "neighbours_ang": "8 Al at 2.582, 6 Ru at 2.981", "bader_charge_e": -2.05}, {"element": "Al", "neighbours_ang": "8 Ru at 2.582, 6 Al at 2.981", "bader_charge_e": 2.05}]}, "guest_in_the_crystal_r2SCAN": {"distance_from_the_cut's_middle_ang": 1.07, "neighbours_ang": "4 Ru at 2.657, 4 Ru at 2.678, 2 Al at 2.959, 4 Al at 3.011", "bader_charge_e": 1.57, "expansion_along_the_normal_ang": 0.1, "starts_on_the_coarser_mesh": [{"start": "one of the search's", "ended": "as the one given"}], "structure": {"cell_ang": [[5.962, -4.216, 0.0], [5.962, 4.216, 0.0], [0.0, -2.108, 14.855]], "atoms_ang": ["Ru 0.001 2.108 1.071", "Al -1.490 0.011 1.077", "Ru -0.002 4.219 3.197", "Al -1.490 2.110 3.195", "Ru 0.001 6.322 5.314", "Al -1.490 4.216 5.311", "Ru -0.005 8.432 7.415", "Al -1.490 6.323 7.422", "Ru -0.003 10.541 9.536", "Al -1.490 8.429 9.537", "Ru 0.040 12.649 11.595", "Al -1.490 10.529 11.656", "Ru 0.042 14.818 13.793", "Ru 2.941 2.106 1.137", "Al 1.489 -0.001 1.091", "Ru 2.984 4.214 3.197", "Al 1.468 2.109 3.221", "Ru 2.986 6.323 5.318", "Al 1.490 4.215 5.309", "Ru 2.980 8.433 7.418", "Al 1.490 6.324 7.424", "Ru 2.983 10.536 9.535", "Al 1.468 8.431 9.512", "Ru 2.980 12.647 11.662", "Al 1.489 10.540 11.642", "Ru 2.939 14.692 13.795", "Al 1.468 12.647 13.794", "Ru 6.001 2.106 1.137", "Al 4.471 -0.012 1.080", "Ru 5.959 4.214 3.197", "Al 4.471 2.107 3.213", "Ru 5.957 6.323 5.318", "Al 4.471 4.214 5.305", "Ru 5.963 8.433 7.418", "Al 4.471 6.325 7.428", "Ru 5.960 10.536 9.535", "Al 4.471 8.432 9.520", "Ru 5.963 12.647 11.662", "Al 4.471 10.551 11.653", "Ru 6.004 14.692 13.795", "Al 4.471 12.647 13.794", "Ru 8.942 2.108 1.071", "Al 7.454 -0.001 1.091", "Ru 8.945 4.219 3.197", "Al 7.475 2.109 3.221", "Ru 8.942 6.322 5.314", "Al 7.452 4.215 5.309", "Ru 8.948 8.432 7.415", "Al 7.452 6.324 7.424", "Ru 8.946 10.541 9.536", "Al 7.475 8.431 9.512", "Ru 8.903 12.649 11.595", "Al 7.454 10.540 11.642", "Ru 8.901 14.818 13.793", "Al 7.475 12.647 13.794", "Zr -1.490 12.647 13.794"]}}, "guest_on_a_face_r2SCAN": {"face": "upper", "height_over_the_host's_outermost_atom_ang": 0.18, "neighbours_ang": "4 Ru at 2.660, 2 Ru at 2.725, 2 Al at 2.982, 2 Al at 3.094", "bader_charge_e": 1.44, "moment_muB": -0.02, "work_function_eV": {"upper_face": 4.62, "lower_face": 4.78}, "moment_muB_per_cell": 1.86, "starts_on_the_coarser_mesh": [{"start": "one of the search's", "ended": "as the one given"}], "structure": {"cell_ang": [[5.962, -4.216, 0.0], [5.962, 4.216, 0.0], [0.0, 0.0, 25.1]], "atoms_ang": ["Ru 0.002 2.107 6.250", "Al -1.490 -0.001 6.297", "Ru 0.000 4.215 8.375", "Al -1.490 2.107 8.350", "Ru 0.002 6.323 10.457", "Al -1.490 4.215 10.470", "Ru 0.000 8.431 12.574", "Al -1.490 6.323 12.574", "Ru -0.006 10.543 14.690", "Al -1.490 8.431 14.667", "Ru 0.003 12.646 16.801", "Al -1.490 10.539 16.815", "Ru 0.060 14.802 18.904", "Ru 2.980 2.108 6.250", "Al 1.491 -0.001 6.298", "Ru 2.981 4.215 8.373", "Al 1.491 2.107 8.349", "Ru 2.980 6.323 10.457", "Al 1.491 4.215 10.468", "Ru 2.981 8.431 12.574", "Al 1.491 6.323 12.574", "Ru 2.988 10.534 14.690", "Al 1.487 8.431 14.678", "Ru 2.993 12.646 16.766", "Al 1.491 10.539 16.769", "Ru 2.922 14.707 18.904", "Al 1.484 12.646 18.866", "Ru 5.964 2.108 6.250", "Al 4.472 -0.001 6.298", "Ru 5.963 4.215 8.373", "Al 4.472 2.107 8.350", "Ru 5.964 6.323 10.457", "Al 4.472 4.215 10.466", "Ru 5.962 8.431 12.574", "Al 4.472 6.323 12.574", "Ru 5.956 10.534 14.690", "Al 4.472 8.431 14.693", "Ru 5.951 12.646 16.766", "Al 4.472 10.539 16.815", "Ru 6.022 14.707 18.904", "Al 4.472 12.646 18.878", "Ru 8.942 2.107 6.250", "Al 7.453 -0.001 6.298", "Ru 8.944 4.215 8.375", "Al 7.453 2.107 8.349", "Ru 8.942 6.323 10.457", "Al 7.453 4.215 10.468", "Ru 8.943 8.431 12.574", "Al 7.453 6.323 12.574", "Ru 8.950 10.543 14.690", "Al 7.457 8.431 14.678", "Ru 8.941 12.646 16.801", "Al 7.453 10.539 16.769", "Ru 8.884 14.802 18.904", "Al 7.460 12.646 18.866", "Zr -1.490 12.646 19.080"]}}, "clean_slab_r2SCAN": {"work_function_eV": 4.8, "moment_muB_per_cell": 2.61, "largest_move_from_the_crystal's_sites_ang": 0.04}, "rigid_opening_with_guests_r2SCAN": {"columns": ["opening_ang", "energy_J_per_m2", "traction_GPa", "largest_moment_muB"], "rows": ["0 | 0.0 | 0.09 | –", "0.25 | 0.376 | 26.3 | –", "0.45 | 0.989 | 33.7 | –", "0.54 | 1.294 | 34.3 | 0.27", "0.65 | 1.667 | 33.7 | 0.33", "0.9 | 2.454 | 28.9 | 0.37", "1.4 | 3.58 | 16.8 | 0.37", "2.2 | 4.413 | 5.86 | 0.36", "apart | 4.8 | – | 0.36"]}, "rigid_opening_clean_r2SCAN": {"columns": ["opening_ang", "energy_J_per_m2", "traction_GPa", "largest_moment_muB"], "rows": ["0 | 0.0 | 0.04 | –", "0.25 | 0.389 | 27.1 | –", "0.45 | 1.019 | 34.6 | –", "0.53 | 1.299 | 35.3 | –", "0.65 | 1.712 | 34.2 | 0.27", "0.9 | 2.511 | 29.4 | 0.34", "1.4 | 3.653 | 16.9 | 0.35", "2.2 | 4.492 | 5.88 | 0.33", "apart | 4.876 | – | 0.32"]}, "notes_on_the_results": {"doubts": ["From either of two starts, a single point for PBEsol's value kept under half the moments of the state that it repeats, so it may be another magnetic state's.", "From either of two starts, a single point for RPBE's value kept under half the moments of the state that it repeats, so it may be another magnetic state's.", "A trial of moments didn't converge, so a lower magnetic state may have been missed.", "r²SCAN gave the host's atoms at the faces moments of up to 0.36 μB, though the crystal isn't a magnet. It tends to overstate metals' magnetism."]}, "run_times": ["r²SCAN relaxation of the crystal, in VASP (2 atoms): 242 s on 16 vCPUs (AMD EPYC).", "a search of cuts and their faces on the learned potential PET-MAD (14 atoms): 96 s on 16 vCPUs (AMD EPYC).", "r²SCAN relaxation of a slab, in VASP, 2 runs (14 atoms): 678 to 755 s each on 16 vCPUs (AMD EPYC, Intel Xeon).", "r²SCAN relaxation of a slab, from a shake, in VASP (14 atoms): 1,520 s on 16 vCPUs (AMD EPYC).", "a search of faces in a wider cell on the learned potential PET-MAD (56 atoms): 302 s on 16 vCPUs (AMD EPYC).", "r²SCAN relaxation of a slab, in VASP, 2 runs (56 atoms): 4,438 to 4,458 s each on 32 vCPUs (AMD EPYC, Intel Xeon).", "r²SCAN relaxation of a slab, from a shake, in VASP (56 atoms): 13,866 s on 32 vCPUs (AMD EPYC).", "a search of a guest's sites on the learned potential PET-MAD (56 atoms): 109 s on 16 vCPUs (AMD EPYC).", "r²SCAN single point of the closed cell, in VASP, 3 runs (56 atoms): 1,090 to 2,026 s each on 32 vCPUs (AMD EPYC).", "r²SCAN single point of a slab, in VASP, 6 runs (56 atoms): 4,129 to 12,018 s each on 32 vCPUs (AMD EPYC, Intel Xeon).", "r²SCAN single point of a partly opened cut, in VASP, 14 runs (56 atoms): 1,772 to 28,922 s each on 32 vCPUs (AMD EPYC, Intel Xeon).", "PBEsol relaxation of the crystal, in VASP (2 atoms): 28 s on 16 vCPUs (AMD EPYC).", "PBEsol single point of the closed cell, in VASP, 2 runs (56 atoms): 920 to 1,399 s each on 32 vCPUs (AMD EPYC).", "PBEsol single point of a slab, in VASP, 8 runs (56 atoms): 2,849 to 8,758 s each on 32 vCPUs (AMD EPYC, Intel Xeon).", "PBEsol single point of a partly opened cut, in VASP, 3 runs (56 atoms): 1,486 to 6,524 s each on 32 vCPUs (AMD EPYC).", "RPBE relaxation of the crystal, in VASP (2 atoms): 31 s on 16 vCPUs (AMD EPYC).", "RPBE single point of the closed cell, in VASP, 2 runs (56 atoms): 760 to 1,955 s each on 32 vCPUs (AMD EPYC, Intel Xeon).", "RPBE single point of a slab, in VASP, 8 runs (56 atoms): 4,161 to 9,331 s each on 32 vCPUs (AMD EPYC, Intel Xeon).", "RPBE single point of a partly opened cut, in VASP, 3 runs (56 atoms): 1,496 to 6,733 s each on 32 vCPUs (AMD EPYC).", "r²SCAN+rVV10 single point of the closed cell, in VASP, 2 runs (56 atoms): 1,637 to 1,974 s each on 32 vCPUs (AMD EPYC, Intel Xeon).", "r²SCAN+rVV10 single point of a slab, in VASP, 6 runs (56 atoms): 3,779 to 12,490 s each on 32 vCPUs (AMD EPYC, Intel Xeon).", "r²SCAN+rVV10 single point of a partly opened cut, in VASP, 2 runs (56 atoms): 1,692 to 8,086 s each on 32 vCPUs (AMD EPYC, Intel Xeon).", "r²SCAN relaxation of the crystal with its guest, in VASP (56 atoms): 2,951 s on 32 vCPUs (AMD EPYC).", "r²SCAN trial of moments, in VASP (56 atoms): 3,254 s on 32 vCPUs (AMD EPYC)."]}